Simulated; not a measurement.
{"series": "Paramagnetic defects on a site of La in hexagonal La₂O₃, at the charge +1", "what_changes": "what is there (a small v is a vacancy)", "about": "These values are gathered from the members' own records, and the series may have further members that aren't given here. A pair of members is compared in the methods that have both. The methods disagree on it if two put it in opposite orders, each by more than any stated margin, and it's otherwise too close to tell if one is within that margin. Signs are counted likewise. A percentage is null where the mean size is within the margin. Agreement between methods doesn't show that they're right.", "quantities": [{"quantity": "the principal hyperfine coupling of ¹³⁹La, for the shell and along the axis where it's largest in HSE06, in MHz", "methods_and_checks": ["These are calculated by DFT in VASP, in HSE06, a dielectric-dependent PBE0, r²SCAN and PBEsol, all at HSE06's static structure, with no spin–orbit coupling. Even in the hybrids, a small isotropic part can be off by tens of per cent or more for that reason, as each record's tests on radicals show. Each cell has one k-point. For the same spin density a coupling goes as 1/S. Against measured couplings, HSE06's median error in size was 7% for nuclei other than transition-metal guests' own, which passed our check, and 39% for those, which missed it: d³ and d⁵ ions were too small, and the d⁷ and d⁸ ions of Co, Ni and Cu too large."], "members": [{"member": "Al_La, S = 1/2", "HSE06": 57.1, "DD-PBE0": 54.3, "r²SCAN": 64.1, "PBEsol": 30.3}, {"member": "Bi_La, S = 1/2", "note": "never the lowest charge", "HSE06": 14.6, "DD-PBE0": 15.4, "r²SCAN": 23.8, "PBEsol": 22.9}, {"member": "Co_La, S = 5/2", "HSE06": 11.7, "DD-PBE0": 12.2, "r²SCAN": 12.8, "PBEsol": 13.5}, {"member": "Cr_La, S = 1", "note": "a core term was replaced from the other methods", "HSE06": 22.0, "DD-PBE0": 22.5, "r²SCAN": 23.4, "PBEsol": 28.5}, {"member": "Cu_La, S = 1/2", "note": "perhaps not the lowest state", "HSE06": 44.0, "DD-PBE0": 40.9, "r²SCAN": 50.7, "PBEsol": 20.3}, {"member": "Fe_La, S = 3", "HSE06": 8.43, "DD-PBE0": 8.01, "r²SCAN": 9.67, "PBEsol": 4.52}, {"member": "Mn_La, S = 3/2", "note": "never the lowest charge", "HSE06": 17.0, "DD-PBE0": 17.5, "r²SCAN": 18.9, "PBEsol": 22.1}, {"member": "Ni_La, S = 2", "note": "the PAW file's error in its metal's a is large; perhaps not the lowest state", "HSE06": 14.0, "DD-PBE0": 13.3, "r²SCAN": 15.0, "PBEsol": 6.51}, {"member": "Sb_La, S = 1/2", "note": "never the lowest charge", "HSE06": 12.3, "DD-PBE0": 12.9, "r²SCAN": 16.8, "PBEsol": 18.6}, {"member": "Sc_La, S = 1/2", "HSE06": -33.6, "DD-PBE0": -36.0, "r²SCAN": -31.5, "PBEsol": -38.3}, {"member": "Sr_La, S = 1", "note": "perhaps not the lowest state. ", "HSE06": -15.5, "DD-PBE0": -16.1, "r²SCAN": -14.5, "PBEsol": -11.5}, {"member": "V_La, S = 1/2", "note": "a core term was replaced from the other methods", "HSE06": 46.9, "DD-PBE0": 48.0, "r²SCAN": 49.8, "PBEsol": 60.0}, {"member": "Y_La, S = 1/2", "HSE06": -38.0, "DD-PBE0": -36.8, "r²SCAN": -33.4, "PBEsol": -26.5}, {"member": "Zn_La, S = 1", "note": "perhaps not the lowest state", "HSE06": 21.0, "DD-PBE0": 19.6, "r²SCAN": 24.3, "PBEsol": 9.28}], "agreement": {"margin": 1.0, "all methods": {"on_each_member's_sign": {"agree": 14, "disagree": 0}, "on_each_pair's_order": {"agree": 74, "disagree": 12, "too_close_to_tell": 5}}, "DD-PBE0 against HSE06": {"on_each_member's_sign": {"agree": 14, "disagree": 0}, "on_each_pair's_order": {"agree": 86, "disagree": 0, "too_close_to_tell": 5}, "mean_difference": -0.444, "mean_absolute_difference_as_percent_of_the_mean_size": 4.7, "mean_absolute_difference_in_changes_between_members_as_percent_of_their_mean_size": 5.4}, "r²SCAN against HSE06": {"on_each_member's_sign": {"agree": 14, "disagree": 0}, "on_each_pair's_order": {"agree": 83, "disagree": 2, "too_close_to_tell": 6}, "mean_difference": 3.42, "mean_absolute_difference_as_percent_of_the_mean_size": 13.5, "mean_absolute_difference_in_changes_between_members_as_percent_of_their_mean_size": 9.5}, "PBEsol against HSE06": {"on_each_member's_sign": {"agree": 14, "disagree": 0}, "on_each_pair's_order": {"agree": 76, "disagree": 11, "too_close_to_tell": 4}, "mean_difference": -1.55, "mean_absolute_difference_as_percent_of_the_mean_size": 37.9, "mean_absolute_difference_in_changes_between_members_as_percent_of_their_mean_size": 45.1}}}, {"quantity": "the principal hyperfine coupling of ¹⁷O, for the shell and along the axis where it's largest in HSE06, in MHz", "methods_and_checks": ["These are calculated by DFT in VASP, in HSE06, a dielectric-dependent PBE0, r²SCAN and PBEsol, all at HSE06's static structure, with no spin–orbit coupling. Even in the hybrids, a small isotropic part can be off by tens of per cent or more for that reason, as each record's tests on radicals show. Each cell has one k-point. For the same spin density a coupling goes as 1/S. Against measured couplings, HSE06's median error in size was 7% for nuclei other than transition-metal guests' own, which passed our check, and 39% for those, which missed it: d³ and d⁵ ions were too small, and the d⁷ and d⁸ ions of Co, Ni and Cu too large."], "members": [{"member": "Al_La, S = 1/2", "HSE06": -293.0, "DD-PBE0": -289.0, "r²SCAN": -317.0, "PBEsol": -185.0}, {"member": "Bi_La, S = 1/2", "note": "never the lowest charge", "HSE06": -96.6, "DD-PBE0": -94.0, "r²SCAN": -88.8, "PBEsol": -65.3}, {"member": "Co_La, S = 5/2", "HSE06": -24.1, "DD-PBE0": -23.5, "r²SCAN": -25.5, "PBEsol": -18.5}, {"member": "Cr_La, S = 1", "note": "a core term was replaced from the other methods", "HSE06": -11.2, "DD-PBE0": -11.2, "r²SCAN": -12.9, "PBEsol": -9.78}, {"member": "Cu_La, S = 1/2", "note": "perhaps not the lowest state", "HSE06": -295.0, "DD-PBE0": -292.0, "r²SCAN": -316.0, "PBEsol": -181.0}, {"member": "Fe_La, S = 3", "HSE06": -48.8, "DD-PBE0": -48.3, "r²SCAN": -53.1, "PBEsol": -31.3}, {"member": "Mn_La, S = 3/2", "note": "never the lowest charge", "HSE06": -18.0, "DD-PBE0": -17.8, "r²SCAN": -19.8, "PBEsol": -15.4}, {"member": "Ni_La, S = 2", "note": "the PAW file's error in its metal's a is large; perhaps not the lowest state", "HSE06": -73.4, "DD-PBE0": -72.6, "r²SCAN": -75.1, "PBEsol": -37.3}, {"member": "Sb_La, S = 1/2", "note": "never the lowest charge", "HSE06": -111.0, "DD-PBE0": -110.0, "r²SCAN": -113.0, "PBEsol": -94.0}, {"member": "Sc_La, S = 1/2", "HSE06": -284.0, "DD-PBE0": -280.0, "r²SCAN": -300.0, "PBEsol": -170.0}, {"member": "Sr_La, S = 1", "note": "perhaps not the lowest state. ", "HSE06": -140.0, "DD-PBE0": -137.0, "r²SCAN": -140.0, "PBEsol": -75.1}, {"member": "V_La, S = 1/2", "note": "a core term was replaced from the other methods", "HSE06": -19.3, "DD-PBE0": -19.2, "r²SCAN": -22.3, "PBEsol": -15.0}, {"member": "Y_La, S = 1/2", "HSE06": -237.0, "DD-PBE0": -232.0, "r²SCAN": -249.0, "PBEsol": -169.0}, {"member": "Zn_La, S = 1", "note": "perhaps not the lowest state", "HSE06": -145.0, "DD-PBE0": -144.0, "r²SCAN": -156.0, "PBEsol": -89.9}], "agreement": {"margin": 1.0, "all methods": {"on_each_member's_sign": {"agree": 14, "disagree": 0}, "on_each_pair's_order": {"agree": 86, "disagree": 3, "too_close_to_tell": 2}}, "DD-PBE0 against HSE06": {"on_each_member's_sign": {"agree": 14, "disagree": 0}, "on_each_pair's_order": {"agree": 91, "disagree": 0}, "mean_difference": 1.84, "mean_absolute_difference_as_percent_of_the_mean_size": 1.4, "mean_absolute_difference_in_changes_between_members_as_percent_of_their_mean_size": 1.6}, "r²SCAN against HSE06": {"on_each_member's_sign": {"agree": 14, "disagree": 0}, "on_each_pair's_order": {"agree": 90, "disagree": 0, "too_close_to_tell": 1}, "mean_difference": -6.58, "mean_absolute_difference_as_percent_of_the_mean_size": 6.0, "mean_absolute_difference_in_changes_between_members_as_percent_of_their_mean_size": 8.0}, "PBEsol against HSE06": {"on_each_member's_sign": {"agree": 14, "disagree": 0}, "on_each_pair's_order": {"agree": 86, "disagree": 3, "too_close_to_tell": 2}, "mean_difference": 45.7, "mean_absolute_difference_as_percent_of_the_mean_size": 35.6, "mean_absolute_difference_in_changes_between_members_as_percent_of_their_mean_size": 39.1}}}]}